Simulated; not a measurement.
{"series": "The size of Cu on a site of Zn in crystals with a gap, at the charge -1", "what_changes": "the host", "about": "These values are gathered from the members' own records, and the series may have further members that aren't given here. A pair of members is compared in the methods that have both. The methods disagree on it if two put it in opposite orders, each by more than any stated margin, and it's otherwise too close to tell if one is within that margin. Signs are counted likewise. A percentage is null where the mean size is within the margin. Agreement between methods doesn't show that they're right.", "quantities": [{"quantity": "the relaxation volume with the Fermi level tied to the valence band's edge, in Å³", "methods_and_checks": ["Plane-wave PAW DFT, from supercells' stresses, with each method on its own lattice. Against measurements, and as a share of their mean size, HSE06 missed the volumes of 12 dopants in Si, Ge, GaAs and diamond by 20% on average, the pressure shifts of 16 levels in Si, Ge, GaAs and InP by 19%, and the traceless dipoles of 6 defects in Si and diamond by 26%, with every clear sign right. Most of those levels' shifts are largely the band's own. No other host was checked, and so no oxide or nitride."], "members": [{"member": "zinc-blende ZnS", "HSE06": -4.0, "DD-r²SCAN": -4.3, "r²SCAN": -5.1}, {"member": "zinc-blende ZnSe", "HSE06": -4.5, "DD-r²SCAN": -4.8, "r²SCAN": -5.4}, {"member": "zinc-blende ZnTe", "HSE06": -8.0, "DD-r²SCAN": -8.3, "r²SCAN": -8.9}], "agreement": {"margin": 0.7, "all methods": {"on_each_member's_sign": {"agree": 3, "disagree": 0}, "on_each_pair's_order": {"agree": 2, "disagree": 0, "too_close_to_tell": 1}}, "DD-r²SCAN against HSE06": {"on_each_member's_sign": {"agree": 3, "disagree": 0}, "on_each_pair's_order": {"agree": 2, "disagree": 0, "too_close_to_tell": 1}, "mean_difference": -0.3, "mean_absolute_difference_as_percent_of_the_mean_size": 5.5, "mean_absolute_difference_in_changes_between_members_as_percent_of_their_mean_size": 0.0}, "r²SCAN against HSE06": {"on_each_member's_sign": {"agree": 3, "disagree": 0}, "on_each_pair's_order": {"agree": 2, "disagree": 0, "too_close_to_tell": 1}, "mean_difference": -0.967, "mean_absolute_difference_as_percent_of_the_mean_size": 17.6, "mean_absolute_difference_in_changes_between_members_as_percent_of_their_mean_size": 5.0}}}]}